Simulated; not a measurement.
{"material": "Fd-3m Si(111) on Fm-3m BaF₂(111)", "family": "junctions of semiconductors and insulators", "design": {"substrate": "BaF2", "film": "Si", "fit": 1}, "method": "One abrupt interface between two stoichiometric slabs in vacuum, at 0 K, with the film strained to the substrate. Indices are on the axes of each space group's standard setting. Each crystal was relaxed beforehand in r²SCAN+rVV10 in VASP. The learned potential PET-MAD ranked its faces and endings, and with D3 chose the arrangement, and but for magnetic metals and some other magnets set the film's thinning and inner displacements and each slab's far face, which DFT holds as they are. r²SCAN+rVV10 in our DFT code (PAW, 480 eV, dipole correction) relaxed up to 6 Å on each side of the interface, and the same atoms of each slab alone, for up to three pairs of endings. The values are those of the pair with the highest work of separation less the cost of its two cuts, which is the potential's less what the bare slabs gain in DFT. Band edges are those of the unstrained bulk crystals in HSE06, plus any spin–orbit shift from r²SCAN in VASP, lined up by the atoms' potentials in each slab's middle, and followed to the interface along any field there.", "check_against_measurements": {"summary": "The valence offsets were compared with published measurements on 103 pairs, whatever face was measured, and the conduction offsets on 40, many of them derived from measured gaps. They were 0.91 and 0.93 eV off (root mean square). Half of the valence offsets were within 0.38 eV, but 19 missed by over 1 eV, and the worst by 3.9 eV. Sorted afterwards, those with a face that is said to be made neutral by a partly filled plane, or with a warning of a field, did no better than predicting no change, and those with a gap of over 6 eV were about 1.2 eV off. The work and the dipole are unchecked. About a fifth of the library was added after this comparison: most of its magnets, ordered alloys and semimetals, every crystal of over 24 atoms, and those with Pr, Nd or a noble gas.", "properties": {"valence offset": {"bar": "missed, with a mean error in a change of 0.92 eV, against a bar of 0.35 and 1.76 for predicting no change", "least_change_taken_as_resolved": "0.95 eV"}, "conduction offset": {"bar": "missed, with a mean error in a change of 0.70 eV, against a bar of 0.35 and 1.42 for predicting no change", "least_change_taken_as_resolved": "0.95 eV"}}}, "known_limit": "Our DFT code often warns that a k-mesh, which is shifted off Γ, lacks the crystal's symmetry. For 107 bulk crystals with that warning, the HSE06 gaps were within 0.1 eV of VASP's. Its effect on the slabs is untested.", "warnings": ["Nothing tests how far the two crystals would react in time, or whether this interface could be grown. Other faces, endings or oxygen contents can give very different values."], "caution": "Some of these results are doubtful; see the notes after them.", "substrate": {"formula": "BaF2", "space_group": "Fm-3m", "lattice_lengths_A": [6.155, 6.155, 6.155], "face": "(111)", "cells_in_the_ending": 1, "outer_planes_before_relaxing": "F, Ba at 0.9 Å, F at 1.8 Å", "on_the_relaxed_bare_face": "each element's outermost atom lies at a depth of 0.0 Å for F and 0.8 Å for Ba", "hse06_gap_eV": 8.84, "r2scan_rvv10_gap_without_spin_orbit_coupling_eV": 7.31, "spin_orbit_coupling_included": true, "bare_ionisation_energy_eV": 8.96, "bare_electron_affinity_eV": 0.12}, "film": {"formula": "Si", "space_group": "Fd-3m", "lattice_lengths_A": [5.431, 5.431, 5.431], "face": "(111)", "cells_in_the_ending": 1, "outer_planes_before_relaxing": "Si, Si at 0.8 Å", "note": "The lattice lengths are the unstrained crystal's, and the bare levels the strained film's.", "hse06_gap_eV": 1.12, "r2scan_rvv10_gap_without_spin_orbit_coupling_eV": 0.72, "spin_orbit_coupling_included": false, "bare_ionisation_energy_eV": 5.2, "bare_electron_affinity_eV": 4.09}, "fit": "4 cells of Si(111) on 3 of BaF₂(111), with [1-10] along [1-21], in 49.2 Å² and 122 atoms; the film is strained by −1.8% and −1.8% in the plane and +1.0% along its normal", "values": {"valence_offset_eV": 6.31, "conduction_offset_eV": -1.41, "work_of_separation_J_per_m2": 1.06, "shortest_distance_across_A": 1.74, "interface_dipole_eV": 2.55, "alignment": "straddling (type I), with the lower conduction edge in Si and the higher valence edge in Si"}, "standard_errors": {}, "definitions": {"valence_offset_eV": "The film's valence edge less the substrate's.", "conduction_offset_eV": "The film's conduction edge less the substrate's.", "work_of_separation_J_per_m2": "The energy to part the interface into two relaxed slabs, with the film still strained.", "shortest_distance_across_A": "The shortest distance between an atom of the substrate and one of the film.", "interface_dipole_eV": "How far joining raises the film's levels against the substrate's, from where a common vacuum level puts them."}, "search": ["the learned potential PET-MAD, with D3's dispersion, relaxed 32 placings, and has a work of separation of 1.09 J/m² for this one", "BaF₂ ends, before relaxing and in one cell of its face, in F, Ba at 0.9 Å, F at 1.8 Å", "Si ends, before relaxing and in one cell of its face, in Si, Si at 0.8 Å", "the far face of Si, away from the interface, is capped with hydrogen, which the count of atoms includes"], "other_endings": [], "bonding": "shortest distance across 1.74 Å (Si–F, the film's atom first); contacts within 1.17 times their covalent radii and 0.7 Å of both atoms' shortest: Si–F 4.1 per nm² at 1.74 Å, Si–Ba 6.1 per nm² at 3.27–3.61 Å", "structure": {"cell_A": [[0.0, 7.539, 0.0], [-6.529, -3.769, 0.0], [0.0, 0.0, 60.48]], "symbols": "F Ba F F Ba F F Ba F F Ba F F Ba F F Ba F F Ba F F Ba F F Ba F F Ba F F Ba F F Ba F F Ba F F Ba F F Ba F F Ba F F Ba F F Ba F Si Si Si Si Si Si Si Si Si Si Si Si Si Si Si Si H Si Si Si Si Si Si Si Si Si Si Si Si Si Si Si Si H Si Si Si Si Si Si Si Si Si Si Si Si Si Si Si Si H Si Si Si Si Si Si Si Si Si Si Si Si Si Si Si Si H", "substrate_atoms": 54, "positions_from_the_learned_potential_A": [[-4.35, -0.0, 7.08], [-2.18, 1.25, 7.91], [-4.35, 2.51, 8.82], [-2.18, 1.26, 10.55], [-4.36, 2.51, 11.46], [-4.35, 0.0, 12.36], [-4.35, 2.51, 14.14], [-4.35, 0.0, 15.03], [-2.18, 1.26, 15.92], [-4.35, 0.0, 17.69], [-2.18, 1.26, 18.58], [-4.35, 2.51, 19.47], [-2.18, 1.26, 21.25], [-4.36, 2.49, 22.09], [-4.31, -0.03, 23.07], [-4.17, 2.64, 24.96], [-4.5, 0.06, 25.66], [-3.12, 1.77, 27.42], [-6.53, 3.77, 7.08], [-4.36, 5.02, 7.91], [-0.0, 2.51, 8.82], [-4.35, -2.51, 10.55], [-0.0, 2.51, 11.46], [0.0, 0.0, 12.36], [-6.53, -1.26, 14.14], [0.0, 0.0, 15.03], [-4.35, -2.51, 15.92], [0.0, 0.0, 17.69], [-4.35, 5.03, 18.58], [-6.53, -1.26, 19.47], [-4.35, 5.03, 21.25], [-6.53, -1.22, 22.09], [-6.53, -3.73, 22.93], [-6.52, -1.51, 24.97], [-0.0, 7.34, 25.46], [-3.29, 5.57, 27.43], [-2.18, 3.77, 7.08], [-0.0, 5.02, 7.91], [-2.18, 6.28, 8.82], [-6.53, 1.26, 10.55], [-2.18, -1.26, 11.46], [-2.18, 3.77, 12.36], [-2.18, 6.28, 14.14], [-2.18, 3.77, 15.03], [-6.53, 1.26, 15.92], [-2.18, 3.77, 17.69], [-6.53, 1.26, 18.58], [-2.18, 6.28, 19.47], [-6.53, 1.26, 21.25], [-2.17, 6.26, 22.09], [-2.21, 3.74, 23.08], [-2.35, -1.14, 24.94], [-2.01, 3.83, 25.66], [-6.52, 1.2, 24.63], [-4.29, 3.68, 51.9], [-2.12, 3.68, 51.12], [-2.11, 3.68, 48.77], [-3.2, 5.56, 47.96], [-3.2, 5.56, 45.61], [-4.29, 3.68, 44.8], [-4.28, 3.68, 42.45], [-2.11, 3.68, 41.63], [-2.11, 3.68, 39.28], [-3.2, 5.56, 38.46], [-3.2, 5.56, 36.11], [-4.29, 3.68, 35.29], [-4.29, 3.69, 32.94], [-2.11, 3.69, 32.13], [-2.02, 3.7, 29.77], [-3.26, 5.57, 29.14], [-4.29, 3.68, 53.4], [-4.29, -0.09, 51.9], [-2.12, -0.09, 51.12], [-2.11, -0.09, 48.77], [-3.2, 1.79, 47.96], [-3.2, 1.79, 45.61], [-4.29, -0.09, 44.8], [-4.28, -0.09, 42.45], [-2.11, -0.09, 41.63], [-2.11, -0.09, 39.28], [-3.2, 1.79, 38.46], [-3.2, 1.79, 36.11], [-4.29, -0.09, 35.29], [-4.29, -0.09, 32.95], [-2.11, -0.09, 32.15], [-2.02, -0.1, 29.8], [-3.19, 1.8, 29.13], [-4.29, -0.09, 53.4], [-1.03, 5.56, 51.9], [-5.38, 1.79, 51.12], [-5.37, 1.79, 48.77], [-6.46, 3.68, 47.96], [-6.46, 3.68, 45.61], [-1.02, 5.56, 44.8], [-1.02, 5.56, 42.45], [-5.37, 1.79, 41.63], [-5.37, 1.79, 39.28], [-6.46, 3.68, 38.46], [-6.46, 3.68, 36.11], [-1.02, 5.56, 35.29], [-1.01, 5.57, 32.95], [-5.37, 1.79, 32.12], [-5.44, 1.79, 29.77], [-6.43, 3.68, 28.81], [-1.03, 5.56, 53.4], [-1.03, 1.79, 51.9], [-5.38, -1.98, 51.12], [-5.37, -1.98, 48.77], [-6.46, -0.09, 47.96], [-6.46, -0.09, 45.61], [-1.02, 1.79, 44.8], [-1.02, 1.79, 42.45], [-5.37, -1.98, 41.63], [-5.37, -1.98, 39.28], [-6.46, -0.09, 38.46], [-6.46, -0.09, 36.11], [-1.02, 1.79, 35.29], [-1.02, 1.8, 32.95], [-5.38, -1.96, 32.13], [-5.49, -1.95, 29.78], [-6.44, -0.06, 28.73], [-1.03, 1.8, 53.4]], "relaxed_positions_A": [[-4.35, -0.0, 7.08], [-2.18, 1.25, 7.91], [-4.35, 2.51, 8.82], [-2.18, 1.26, 10.55], [-4.36, 2.51, 11.46], [-4.35, 0.0, 12.36], [-4.35, 2.51, 14.14], [-4.35, 0.0, 15.03], [-2.18, 1.26, 15.92], [-4.35, 0.0, 17.69], [-2.18, 1.26, 18.58], [-4.35, 2.51, 19.47], [-2.18, 1.26, 21.25], [-4.36, 2.48, 22.14], [-4.31, -0.03, 23.05], [-4.18, 2.64, 24.9], [-4.52, 0.06, 25.67], [-3.1, 1.76, 27.34], [-6.53, 3.77, 7.08], [-4.36, 5.02, 7.91], [-0.0, 2.51, 8.82], [-4.35, -2.51, 10.55], [-0.0, 2.51, 11.46], [0.0, 0.0, 12.36], [-6.53, -1.26, 14.14], [0.0, 0.0, 15.03], [-4.35, -2.51, 15.92], [0.0, 0.0, 17.69], [-4.35, 5.03, 18.58], [-6.53, -1.26, 19.47], [-4.35, 5.03, 21.25], [-6.53, -1.2, 22.15], [-6.53, -3.73, 22.9], [-6.54, -1.53, 24.9], [-0.03, 7.31, 25.47], [-3.31, 5.62, 27.35], [-2.18, 3.77, 7.08], [-0.0, 5.02, 7.91], [-2.18, 6.28, 8.82], [-6.53, 1.26, 10.55], [-2.18, -1.26, 11.46], [-2.18, 3.77, 12.36], [-2.18, 6.28, 14.14], [-2.18, 3.77, 15.03], [-6.53, 1.26, 15.92], [-2.18, 3.77, 17.69], [-6.53, 1.26, 18.58], [-2.18, 6.28, 19.47], [-6.53, 1.26, 21.25], [-2.17, 6.24, 22.14], [-2.23, 3.73, 23.07], [-2.38, -1.16, 24.88], [-2.02, 3.82, 25.7], [-6.54, 1.18, 24.54], [-4.28, 3.72, 51.83], [-2.1, 3.72, 51.04], [-2.1, 3.72, 48.7], [-3.18, 5.6, 47.88], [-3.18, 5.6, 45.54], [-4.27, 3.72, 44.72], [-4.27, 3.72, 42.37], [-2.1, 3.72, 41.55], [-2.1, 3.72, 39.2], [-3.18, 5.6, 38.38], [-3.18, 5.6, 36.03], [-4.27, 3.72, 35.22], [-4.28, 3.72, 32.85], [-2.1, 3.72, 32.05], [-2.01, 3.73, 29.68], [-3.26, 5.61, 29.09], [-4.28, 3.72, 53.32], [-4.28, -0.05, 51.83], [-2.1, -0.05, 51.04], [-2.1, -0.05, 48.7], [-3.18, 1.83, 47.88], [-3.18, 1.83, 45.54], [-4.27, -0.05, 44.72], [-4.27, -0.05, 42.37], [-2.1, -0.05, 41.55], [-2.1, -0.05, 39.2], [-3.18, 1.83, 38.38], [-3.18, 1.83, 36.03], [-4.27, -0.05, 35.22], [-4.28, -0.05, 32.87], [-2.1, -0.06, 32.07], [-1.99, -0.08, 29.72], [-3.18, 1.81, 29.08], [-4.28, -0.05, 53.32], [-1.01, 5.6, 51.83], [-5.37, 1.83, 51.04], [-5.36, 1.83, 48.7], [-6.45, 3.71, 47.88], [-6.45, 3.72, 45.54], [-1.01, 5.6, 44.72], [-1.01, 5.6, 42.37], [-5.36, 1.83, 41.55], [-5.36, 1.83, 39.2], [-6.45, 3.72, 38.38], [-6.45, 3.72, 36.03], [-1.01, 5.6, 35.22], [-0.99, 5.6, 32.87], [-5.35, 1.82, 32.04], [-5.43, 1.83, 29.68], [-6.4, 3.72, 28.73], [-1.01, 5.6, 53.32], [-1.01, 1.83, 51.83], [-5.37, -1.94, 51.04], [-5.36, -1.94, 48.7], [-6.45, -0.05, 47.88], [-6.45, -0.05, 45.54], [-1.01, 1.83, 44.72], [-1.01, 1.83, 42.37], [-5.36, -1.94, 41.55], [-5.36, -1.94, 39.2], [-6.45, -0.05, 38.38], [-6.45, -0.05, 36.03], [-1.01, 1.83, 35.22], [-1.02, 1.83, 32.87], [-5.38, -1.92, 32.05], [-5.49, -1.9, 29.7], [-6.43, -0.02, 28.62], [-1.01, 1.83, 53.32]], "largest_force_eV_per_A": 0.056}, "notes_on_the_results": {"warnings": ["Alone, the slab of Si has states deep in its gap, as a face that isn't fully reconstructed does. Its bare levels, the dipole and the work may therefore be far from a real surface's, and so may the line-up where the crystals hardly bond.", "The joined cell has rearranged, moving an atom of F in BaF₂ by 2.0 Å, and another search could end elsewhere."]}, "run_times": ["structure search with the learned potential PET-MAD and D3 (122 atoms): 198 s on 16 vCPUs (AMD EPYC).", "r²SCAN+rVV10 potentials and edges of a bulk crystal in our DFT code, 2 runs (2 to 3 atoms): 5 to 10 s each on 16 vCPUs (AMD EPYC, Intel Xeon).", "HSE06 band edges of a bulk crystal in our DFT code, 2 runs (2 to 3 atoms): 6 s each on 16 vCPUs (AMD EPYC, Intel Xeon).", "r²SCAN+rVV10 relaxation of a slab in our DFT code, 3 runs (54 to 122 atoms): 78 to 496 s each on 16 vCPUs (AMD EPYC).", "r²SCAN+rVV10 single point of a slab in our DFT code, 3 runs (54 to 122 atoms): 27 to 129 s each on 16 vCPUs (AMD EPYC)."]}